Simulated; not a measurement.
{"what": "One Ar atom of 25 eV hits bare Si(100), with buckled dimers (p(2×2)), after adding 13.5 F per nm², along the normal, as an ion from a plasma would", "aimed_at": "point 2 of an evenly scattered sequence", "series": "Other records change one of the energy, the projectile, the angle, the aim and the surface.", "method": "Born–Oppenheimer dynamics on r²SCAN forces from plane-wave PAW DFT in VASP, at a cutoff of 400 eV, with the PAW files Si_GW, H_GW, F_GW_new and Ar_GW, the Γ point, Gaussian smearing of 0.08 eV and no dipole correction. Our script moved the atoms by velocity Verlet, with a varying time step. The slab was relaxed in r²SCAN, to forces of 0.04 eV/Å, and starts at rest, with no thermal or zero-point motion. The Ar arrives as a neutral atom with 25 eV far from the surface, and stands for an ion that has been neutralised on its way in. The atoms at the slab's back are on weak springs, with friction and a mass of at least 16 daltons, so that they take up the shock as a deep solid would. Atoms over 6.1 Å to the side of the first contact have a weaker friction, which takes up what would have spread sideways, unless the projectile has touched them or they're off their sites. Spin-polarised states are tried as atoms come loose. They're also tried every 70 steps while a bond is broken. If a trial's state is lower, and the atom or group that gains the moment is loose, that gets the difference back as motion, having been pulled back by too high a state. Otherwise the difference is lost. Whatever comes clear of the slab is taken out of the cell, and its energy is corrected for the rest of its way by calculating it and the slab apart. The run ends 60 fs after the last atom had 1 eV or was on its way out, or at a limit of time or steps. It goes on for up to 510 fs after the hardest collision while a halogen, or a projectile heavier than He, is driven in and most of the energy is potential, since it may then rebound. If a bond has changed, an atom other than H is over 2 Å from its place, or the slab has gained or lost an atom, it's then relaxed with its back held, which is a sudden quench.", "surface": "The slab was cut from the bulk crystal, with 7 atomic layers and an H-capped back. The lowest 2 layers and their H are held. The p(2×2) buckling stands in for the real face's closely related c(4×2). The modified layer is the lowest of 15,369 structures that a search on learned potentials tried, of which r²SCAN+rVV10 in our DFT code relaxed and ranked the best. It needn't be the form that a plasma leaves. For this impact it was repeated sideways, to 2 times the area. The cell is Si₁₁₂F₃₂H₃₂, over 236 Å², and 10.9 Å thick. Here only 64 atoms count as its back, and the rest are free. Before the impact, as judged by distance, 32 of the cell's 32 F atoms are already bonded to the host (as 4 SiF, 8 SiF₂ and 4 SiF₃).", "known_errors": "This is one trajectory, and no yield or mean. The first collision changes smoothly with the aim and the energy, but what leaves and what damage stays can change wholly with a shift of a few tenths of an Å, as a real surface's vibrations would bring. The surface is undamaged, where one under a plasma is soon disordered. The electrons stay in their ground state, so an ion's neutralisation energy and any heating of the electrons are left out. Along the part of its path that lies no more than 1 Å outside the slab, Lindhard and Scharff's formula puts the projectile's loss to them at 1.5 eV (6% of its energy), which is only a rough guide for so slow an atom. The usual cells' sizes and frictions were tested with the learned potential NEP89 and a ZBL repulsion, on 780 impacts of Ar at 25 to 75 eV on 13 surfaces, against cells of about 800 to 1,500 atoms, which for the amorphous ones were wider but no deeper. The projectile's fate was the same in 97%, and the energy that it kept differed by a mean 0.4% of the impact's. Where either cell lost an atom off its top, both lost as many in about 70%. The counts of broken bonds differed by 28% of their mean. This sort of impact hasn't been checked against measurements.", "depths": "Depths count down from the host's top, which is the highest atom of its own elements in the slab at rest, outside any loose molecule, and are negative above that. Bonds are judged by distance.", "first_atoms_near_the_line_of_flight_in_r²SCAN": [{"atom": "F", "depth_Å": -0.95, "off_the_line_by_Å": 1.99, "bonded_to": "1 Si", "its_shortest_bond_Å": 1.57, "Bader_charge_e": -0.82}, {"atom": "F", "depth_Å": 0.22, "off_the_line_by_Å": 1.23, "bonded_to": "1 Si", "its_shortest_bond_Å": 1.61, "Bader_charge_e": -0.85}, {"atom": "Si", "depth_Å": 0.85, "off_the_line_by_Å": 1.82, "bonded_to": "2 Si and 2 F", "its_shortest_bond_Å": 1.59, "Bader_charge_e": 1.45}, {"atom": "Si", "depth_Å": 2.14, "off_the_line_by_Å": 1.65, "bonded_to": "4 Si", "its_shortest_bond_Å": 2.33}], "outcome_in_r²SCAN": "The Ar is reflected, and keeps 2.65 eV (10.6% of its energy). Nothing else leaves within 336 fs. Once relaxed, atoms of the slab that have moved by over 1 Å: 2 Si and 4 F (the deepest began 2.2 Å beneath the host's top), of which 2 took a like atom's place (1 with no change of bonds, as when a group turns). The furthest move is 3.67 Å. Bonds between its remaining atoms that are broken: 2 Si–Si and 2 Si–F. New ones: 2 Si–F and 1 Si–Si (1.63 to 2.45 Å).", "the_trajectory_in_r²SCAN": {"fs": 336, "steps": 133, "the_projectile's_greatest_depth_Å": 1.36, "its_closest_approaches_Å": {"F": 1.77, "Si": 1.93}, "falls_to_a_lower_electronic_state": ["0.05 eV at 150 fs"], "what_came_clear": [{"what": "Ar", "through": "the top", "clear_after_fs": 276, "kinetic_energy_far_away_eV": 2.65, "degrees_from_the_normal": 32, "turned_by_degrees": 148, "cost_of_the_rest_of_its_way_when_taken_out_eV": 0.01}], "greatest_kinetic_energy_of_one_of_the_slab's_atoms_eV": {"Si": {"in_the_trajectory": 1.71, "from_a_head-on_collision_of_two_free_atoms": 24.24}, "F": {"in_the_trajectory": 6.89, "from_a_head-on_collision_of_two_free_atoms": 21.84}}, "where_the_energy_is_at_the_end_eV": {"the_motion_of_all_that_left": 2.65, "the_motion_of_all_that_stayed": 6.36, "potential_energy": 11.43, "taken_up_by_friction": 4.86, "lost_in_changes_of_electronic_state": 0.05, "lost_by_the_total's_error": -0.36}, "some_steps": {"columns": ["fs", "the projectile's depth, Å", "its kinetic energy, eV", "its nearest atom, Å", "the slab's kinetic energy, eV", "the potential energy, eV"], "rows": [[1.2, -3.55, 25.02, "F 3.26", 0.0, -0.02], [7.1, -2.9, 24.98, "F 2.78", 0.0, 0.03], [13.0, -2.25, 24.61, "F 2.38", 0.01, 0.41], [19.0, -1.6, 23.04, "F 2.14", 0.1, 1.9], [25.4, -0.96, 18.66, "F 1.80", 1.17, 5.23], [28.2, -0.7, 16.41, "F 1.77", 2.83, 5.83], [32.7, -0.33, 14.28, "F 1.93", 6.32, 4.46], [40.5, 0.24, 11.43, "Si 2.08", 7.45, 6.2], [89.6, 1.3, 1.52, "Si 2.39", 7.68, 15.95], [161.6, -0.33, 2.11, "F 2.52", 7.89, 14.25], [215.6, -1.92, 2.69, "F 3.36", 7.87, 12.71], [269.6, -3.56, 2.67, "F 3.59", 6.47, 12.76], [311.6, null, null, null, 5.68, 12.58]]}}, "the_hardest_collision": {"about": "The step with the greatest force on the projectile, before anything had left. Its potential energy counts from the slab at rest and the projectile far away, and is a single point in each method on r²SCAN's structures. ", "fs": 28.2, "depth_Å": -0.7, "nearest_atom": "F", "distance_Å": 1.77, "r²SCAN_force_eV_per_Å": 15.5, "the_projectile's_kinetic_energy_eV": 16.41, "potential_energy_eV": {"r²SCAN": 5.83, "r²SCAN+rVV10": 5.67, "PBEsol": 5.48, "RPBE": 6.54, "HSE06": 5.89}, "the_methods'_spread": "1.06 eV, which is 4% of the impact's energy"}, "afterwards": {"about": "The slab was relaxed in r²SCAN to forces of 0.06 eV/Å, which can leave a few tenths of an eV of strain. The lasting energy is that of this slab, and of each atom or group that was taken out, relaxed and at rest, over the untouched slab's and the free projectile's. The other methods' are single points on r²SCAN's structures. One k-point couples the damage to its periodic images, so each method's value includes +0.17 eV, by which a shifted 2×2 mesh changes r²SCAN's on the same structures.", "lasting_energy_eV (negative is downhill)": {"r²SCAN": 4.38, "r²SCAN+rVV10": 4.31, "PBEsol": 3.84, "RPBE": 4.33}, "methods_on_its_sign": "they agree", "starting_places_with_no_like_atom_within_1_Å": "2 Si and 2 F", "the_furthest_moves_of_over_1_Å": ["F from -0.99 -0.72 -0.22 to -4.01 -2.57 -1.19", "F from 0.55 -2.65 0.39 to -1.57 -1.75 -0.60", "F from -3.88 -3.03 -1.01 to -3.39 -4.61 0.78", "F from -2.53 -4.62 0.50 to -1.14 -5.23 -0.03", "Si from -0.01 -1.82 -0.85 to 0.65 -3.09 -1.39", "Si from -1.17 -3.28 -2.23 to -2.41 -2.76 -1.56"]}, "starting_structure": {"about": "36 atoms at and beneath the first contact, relaxed in r²SCAN. All places are in Cartesian Å, with x and y from the aim, and z from the host's top. The line of flight crosses x = y = 0 at z = 2.95.", "cell": [[10.872, 10.872, 0.0], [-10.872, 10.872, 0.0], [0.0, 0.0, 24.9]], "r²SCAN_gap_on_these_k-points_eV": 1.62, "atoms": ["F 2.35 4.18 0.98", "F -0.57 1.90 0.95", "F -3.57 -1.15 0.93", "F 3.17 -2.46 0.59", "F 3.06 0.68 0.53", "F -2.53 -4.62 0.50", "F 0.55 -2.65 0.39", "F -4.69 1.03 0.37", "F -2.65 3.16 0.35", "Si 3.93 -3.72 0.00", "F -0.99 -0.72 -0.22", "Si -1.25 2.70 -0.23", "Si -4.31 -0.39 -0.23", "F -0.43 4.04 -0.53", "F 5.16 -1.08 -0.55", "F 1.52 2.21 -0.81", "Si -0.01 -1.82 -0.85", "Si 2.65 1.06 -0.96", "F -3.88 -3.03 -1.01", "Si -2.88 -4.30 -1.02", "Si 1.53 -0.61 -2.14", "Si 4.31 2.19 -2.16", "Si -1.17 -3.28 -2.23", "Si -1.65 1.69 -2.29", "Si -3.34 -0.04 -2.31", "Si 3.85 -3.75 -2.37", "Si -2.62 3.51 -3.47", "Si 0.27 -4.62 -3.48", "Si 0.16 0.77 -3.51", "Si 2.89 -1.95 -3.52", "Si -2.47 -1.85 -3.56", "Si 2.99 3.55 -3.59", "Si 1.52 2.20 -4.83", "Si 1.53 -3.24 -4.92", "Si -1.12 -0.55 -4.96", "Si 0.20 -1.91 -6.30"]}, "run_times": ["r²SCAN relaxation in VASP (176 atoms): 3,871 s on 32 vCPUs (AMD EPYC).", "single points of a free atom or molecule in VASP, in several spin states (r²SCAN) (1 atoms): 32 s on 16 vCPUs (AMD EPYC).", "a leg of a r²SCAN trajectory in VASP, 3 runs (177 atoms): 5,342 to 7,392 s each on 32 vCPUs (AMD EPYC).", "r²SCAN relaxation in VASP, after an impact (176 atoms): 5,664 s on 32 vCPUs (Intel Xeon).", "single points in VASP (r²SCAN, r²SCAN+rVV10, PBEsol, RPBE), 3 runs (176 to 177 atoms): 357 to 600 s each on 32 vCPUs (AMD EPYC, Intel Xeon).", "single points of a free atom or molecule in VASP, in several spin states (r²SCAN, r²SCAN+rVV10, PBEsol, RPBE) (1 atoms): 54 s on 16 vCPUs (AMD EPYC).", "single point in VASP (r²SCAN), 2 runs (176 atoms): 654 to 701 s each on 32 vCPUs (AMD EPYC, Intel Xeon).", "r²SCAN single point in VASP, with Bader's charges by critic2 (176 atoms): 1,008 s on 32 vCPUs (AMD EPYC).", "single points in VASP (r²SCAN, HSE06), 2 runs (176 to 177 atoms): 1,582 to 1,754 s each on 32 vCPUs (AMD EPYC).", "single points of a free atom or molecule in VASP, in several spin states (r²SCAN, HSE06) (1 atoms): 52 s on 16 vCPUs (AMD EPYC)."]}